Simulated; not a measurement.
{"property": "structure and energy of a dislocation's core", "host": "GaAs", "host_structure": "zinc-blende", "dislocation": "perfect 60° dislocation", "burgers_vector": "1/2⟨110⟩, 4.01 Å long", "line": "⟨110⟩", "glide_plane": "{111}", "form": "Ga core: glide set, with a 5/7 ring and a single period; As core: glide set, with a 5/7 ring and its core atoms paired along the line (rings as seen along the line)", "series": "The perfect 60° dislocation by host and by form, and the dislocations of GaAs.", "cell": "A periodic cell of 288 atoms, 8.0 Å long along the line, has two straight dislocations of opposite sign. Each lies 20 Å from the nearest other, and the cell was strained to cancel its mean stress, except along the line. They were begun undissociated, and the cell is too small for widely split partials. The two cores are chemically unlike, and can carry opposite charges, which shifts each one's electrostatic potential.", "method": "Plane-wave PAW DFT, at 0 K, with no vibrations or spin–orbit coupling. Every run has a cutoff of 330 eV (the middle of its fade, and below the program's default for many elements), with the DFT code's larger frozen core for As, and Gaussian smearing of 0.01 eV. r²SCAN relaxed the structures, at its own lattice. The values in HSE06 and a dielectric-dependent r²SCAN hybrid (8.6% exact exchange, which is 1/ε∞ in r²SCAN) are single points on those. Each supercell's energy follows the DFT code's search for lower electronic states, magnetic ones included. Forces are under 0.005 eV/Å on a 1×1×2 k-mesh that is shifted by a quarter step. The final energies and bands are on Γ-centred meshes, of 1×1×6 in r²SCAN, and 1×1×4 in HSE06 and the dielectric-dependent r²SCAN hybrid.", "search": "Classical potentials, fitted to other crystals of this sort or to this one, relaxed 9527 starts from elasticity, some after heating. DFT relaxed 4 of their low or well-known forms. The learned potential PET-MAD then relaxed 320 random leaps from the lowest, and DFT relaxed 2 of its other forms. Only neutral, stoichiometric cells of this period were tried.", "definition": "Energies are for each Å of one dislocation, as the mean of the two. The excess is over the same atoms in the perfect crystal, and depends on this cell. The core's energy is that less the array's anisotropic elastic energy, such that a lone dipole of width d along x has 2 E_core + 2 K ln(d/b). So it depends on the choice of b as the core's radius. The excess volume is the cell's over the crystal's for the same atoms, at the crystal's length along the line. Forms are compared by the core's energy, with r²SCAN's elastic energies in every method.", "known_errors": "This kind of calculation missed its check against measurements. Only 4 of 11 HSE06 level depths were within a factor of 1.5 (median error 61%), and those of partials in CdTe, ZnSe and GaN, which charge each other in these cells, were 680–850% too deep. r²SCAN matched 9 of 11 imaged forms, no better than guessing, missing AlN's edge and GaN's mixed core. Two spacings in CdTe were 1% and 11% too wide. Energies and bond lengths are unchecked. For the lowest forms of 12 partials and Lomer dislocations, a cell with 1.8 times the atoms changed the core's energy by 0.005 eV/Å (2%) on average, and the array's HSE06 gap by 0.05 eV (5%). Split and metallic cores can change several times as much. In 19 random cases, twice as many leaps from another seed found a lower form twice, by up to 0.015 eV/Å (4%), and once missed the first search's, by 0.07 eV/Å (12%). In 58 tests of r²SCAN, PBEsol and RPBE on small cells, these settings gave forces within 0.5% of those at 600 eV with the default cores.", "excess_energy_eV_per_ang": {"r²SCAN": 0.979, "HSE06": 0.983, "dielectric-dependent r²SCAN hybrid": 1.012}, "agreement": "They span 0.033 eV/Å, or 3% of their mean size.", "in_r²SCAN": {"core_energy_eV_per_ang": 0.326, "elastic_energy_eV_per_ang": 0.654, "prefactor_K_eV_per_ang": 0.461, "excess_volume_ang3_per_ang": 2.0, "crystal": {"lattice_ang": {"a": 5.669}, "stiffness_GPa": {"C11": 117, "C12": 50, "C44": 60}}}, "forms": {"energy_over_r²SCAN's_lowest_form_eV_per_ang": {"glide set, with a 5/7 ring and a single period (rings as seen along the line)": {"r²SCAN": 0.0, "HSE06": 0.0, "dielectric-dependent r²SCAN hybrid": 0.0}, "Ga core: glide set, with a 5/7 ring and a single period; As core: glide set, with a 5/7 ring and its core atoms paired along the line (rings as seen along the line)": {"r²SCAN": 0.024, "HSE06": 0.023, "dielectric-dependent r²SCAN hybrid": 0.026}, "first core: shuffle set, reconstructed, split or spread over 6 Å; second core: another bonding, which relaxed from the start 'shuffle set, reconstructed'": {"r²SCAN": 0.144, "HSE06": 0.174, "dielectric-dependent r²SCAN hybrid": 0.168}}, "agreement": "No method puts another form more than 0.005 eV/Å below r²SCAN's lowest.", "starts_that_gave_no_form_of_their_own": {"shuffle set, with a fivefold column": "The two dislocations glided towards each other."}}, "Kohn_Sham_levels": {"about": "In eV above the perfect crystal's valence edge, as the potential at the atoms farthest from the cores places it, and at the mesh's k-points. They include the shifts from the array's strain. Where has_gap is false, bands overlap or are partly filled. bands has up to four filled and four empty ones that reach into the gap (in a magnetic cell each is one spin's), each as its lowest and highest level, its filling, and at its end nearest mid-gap its shares within 2.3 bonds of the Ga core and the As core (where an even spread gives 0.11).", "r²SCAN": {"crystal's_gap": 0.96, "highest_filled_level": 0.3, "lowest_empty_level": 0.69, "has_gap": true}, "HSE06": {"crystal's_gap": 1.36, "highest_filled_level": 0.36, "lowest_empty_level": 1.05, "has_gap": true, "bands": [[-0.22, 0.06, 1.0, 0.11, 0.2], [-0.18, 0.13, 1.0, 0.07, 0.17], [0.24, 0.36, 1.0, 0.0, 0.78], [1.05, 1.79, 0.0, 0.18, 0.17], [1.28, 1.79, 0.0, 0.75, 0.01]]}, "dielectric-dependent r²SCAN hybrid": {"crystal's_gap": 1.37, "highest_filled_level": 0.34, "lowest_empty_level": 1.06, "has_gap": true}}, "structure_in_r²SCAN": {"about": "z is along the line, and y normal to {111}. The atoms nearest to a core are given as element, x, y and z in Å from its middle, and Löwdin charge in e (less the cell's mean). Atoms count as bonded within 1.2 times the crystal's bond, and like ones that share no unlike neighbour within 1.22 times their covalent radii's sum and 1.4 bonds (1.5 if both lack a neighbour). A core is named after the element of most of its oddly bonded atoms.", "cell_ang": [[18.96, -19.74, -0.85], [22.68, 19.74, 0.68], [0.0, 0.0, 8.02]], "Ga core": {"period_ang": 4.01, "in_8.02_ang_of_line": {"rings_of_3_4_5_or_7_atoms": {"5": 2, "7": 6}, "atoms_without_their_four_usual_neighbours": {"Ga bonded to 2 As and 1 Ga": 2, "Ga bonded to 3 As and 1 Ga": 2}}, "shortest_and_longest_bonds_ang": {"Ga–As": [2.38, 2.65], "Ga–Ga": [2.42, 2.42]}, "least_and_greatest_bond_angle_deg": [93, 143], "least_and_greatest_Voronoi_volume_percent_over_the_crystal's": [-6.5, 16.6], "electron's_potential_energy_around_it_over_the_far_atoms'_eV": -0.01, "atoms": ["Ga -0.16 0.97 6.42 0.14", "Ga -0.16 0.98 2.41 0.14", "As -2.15 -0.29 2.12 -0.09", "As -2.15 -0.29 6.12 -0.09", "Ga 2.14 0.80 7.14 -0.04", "Ga 2.14 0.80 3.13 -0.04", "As 3.07 -0.25 5.09 -0.06", "As 3.07 -0.25 1.08 -0.06", "Ga -1.48 -2.70 2.46 0.09", "Ga -1.49 -2.70 6.47 0.09", "As -0.52 3.18 5.49 -0.10", "As -0.52 3.18 1.48 -0.10", "As -0.10 -3.37 0.53 -0.09", "As -0.10 -3.37 4.54 -0.09", "Ga -3.38 0.57 0.06 0.09", "Ga -3.38 0.57 4.07 0.09", "Ga 2.44 -2.67 4.85 0.09", "Ga 2.44 -2.67 0.84 0.09", "As 2.75 3.15 7.33 -0.08", "As 2.75 3.16 3.32 -0.08", "Ga -1.67 3.98 3.50 0.07", "Ga -1.66 3.98 7.51 0.07", "Ga 1.71 4.04 1.35 0.06", "Ga 1.71 4.04 5.36 0.06"]}, "As core": {"period_ang": 8.02, "in_8.02_ang_of_line": {"rings_of_3_4_5_or_7_atoms": {"5": 5, "7": 6}, "atoms_without_their_four_usual_neighbours": {"As bonded to 1 As and 3 Ga": 2, "As bonded to 2 As and 2 Ga": 2}}, "shortest_and_longest_bonds_ang": {"Ga–As": [2.38, 2.66], "As–As": [2.46, 2.81]}, "least_and_greatest_bond_angle_deg": [73, 155], "least_and_greatest_Voronoi_volume_percent_over_the_crystal's": [-7.6, 14.5], "electron's_potential_energy_around_it_over_the_far_atoms'_eV": 0.07, "atoms": ["As 0.76 -0.78 0.80 -0.04", "As 0.82 -0.95 3.31 0.04", "As -1.23 -0.68 6.83 -0.14", "As -1.61 -0.71 3.02 0.05", "Ga -2.21 0.25 0.84 0.08", "Ga -2.47 0.31 5.06 0.04", "Ga 2.80 0.21 8.00 0.06", "Ga 2.80 0.37 3.91 0.07", "As -1.62 2.71 1.15 -0.09", "As -1.67 2.72 5.16 -0.09", "Ga 1.21 -3.14 0.46 0.05", "Ga 1.17 -3.19 4.30 0.05", "As 2.22 2.65 7.52 -0.09", "As 2.22 2.75 3.52 -0.08", "Ga 0.87 3.44 5.46 0.11", "Ga 0.87 3.45 1.40 0.10", "Ga -1.99 -2.98 6.75 0.06", "Ga -2.05 -3.12 2.74 0.06", "As 3.96 -0.52 5.97 -0.07", "As -1.02 -3.98 0.69 -0.07", "As -1.04 -4.00 4.72 -0.08", "As 4.12 -0.50 2.01 -0.07", "As 2.26 -3.84 6.38 -0.06", "Ga -2.81 3.59 3.14 0.08", "Ga -2.80 3.61 7.16 0.08"]}}, "run_times": ["r²SCAN relaxations of a clean dipole's atoms and cell, in the DFT code, 5 runs (288 atoms): 1,069 to 1,761 s each on 16 vCPUs (AMD EPYC).", "r²SCAN single point of a clean dipole, with a search for lower electronic states, in the DFT code (288 atoms): 28 s on one H200.", "HSE06 single point of a clean dipole, with a search for lower electronic states, in the DFT code (288 atoms): 41 s on one H100.", "dielectric-dependent r²SCAN hybrid single point of a clean dipole, with a search for lower electronic states, in the DFT code (288 atoms): 48 s on one H200.", "a search for other forms of the cores, with the learned potential PET-MAD, 2 runs (288 atoms): 385 to 709 s each on 16 vCPUs (AMD EPYC, Intel Xeon).", "r²SCAN single point of the perfect supercell, with a search for lower electronic states, in the DFT code (288 atoms): 23 s on one H200.", "HSE06 single point of the perfect supercell, with a search for lower electronic states, in the DFT code (288 atoms): 30 s on one H200.", "dielectric-dependent r²SCAN hybrid single point of the perfect supercell, with a search for lower electronic states, in the DFT code (288 atoms): 36 s on one H200."]}